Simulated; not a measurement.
{"formula": "Y6Cu2C", "space_group": "P2_1/c", "property": "Bader charges", "method": {"name": "r²SCAN, with Bader's analysis of the density", "program": "our DFT code", "known_error": "In our tests on over 100 crystals, our DFT code's and VASP's mean charges of an element differed by 0.01 e in the median, and by about 0.3 e at most, in perchlorates, where our DFT code's match a calculation with all the electrons."}, "notes": ["A Bader charge is not an oxidation state: in a salt it's usually smaller, and in an alloy it also counts how the atoms share the space.", "Our own script averages the atoms' charges, and gives any maximum of the density on a bond between two like atoms of a non-metal or metalloid to those atoms.", "Electrons between the atoms, as in an electride, count as an atom's unless the density has a maximum there."], "caution": "The crystal's structure or ground state is in some doubt; see the notes after the results.", "structure": {"cell": {"a": 6.541, "b": 6.958, "c": 11.645, "beta": 123.11}, "sites": [["Y", "4e", 0.1186, 0.0301, 0.239], ["Y", "4e", 0.2461, 0.7066, 0.0605], ["Y", "4e", 0.3576, 0.1934, 0.0588], ["Cu", "4e", 0.2903, 0.0762, 0.7524], ["C", "2a", 0, 0, 0]], "relaxed_in": "r²SCAN", "starting_structure": "a guess, made by putting other elements into a known structure and scaling its cell"}, "values": {"mean_charges_e": {"Y": 1.32, "Cu": -2.52, "C": -2.42}, "mean_basin_volumes_Å3": {"Y": 20.4, "Cu": 37.0, "C": 19.9}, "electrons_outside_the_atoms_per_formula_unit": 0.47}, "ground_state": {"method": "r²SCAN", "program": "our DFT code", "energy_above_hull_meV_per_atom": 19, "magnetic_order": "ferromagnetic", "kind_of_order_is_decided_in_this_method": false}, "notes_on_the_results": {"notes": ["The density has maxima away from the nuclei, whose 0.47 electrons per formula unit belong to no atom.", "The basins leave out 2% of the cell, where the density is under 0.001 electrons per bohr³ or belongs to no atom.", "The remaining notes are on the crystal's structure and ground state.", "DFT often gives a metal weak moments that the real one lacks, so this one's may not be real."]}, "run_times": {"this_property": ["Our DFT code, r²SCAN single point with Bader charges (18 atoms, 216 k-points, spin-polarised): 76 s on 16 vCPUs (AMD EPYC)."]}}